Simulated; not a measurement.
{"material": "C2/m Al₂O₃(100) on Pa-3 RuS₂(100)", "family": "junctions of semiconductors and insulators", "design": {"substrate": "RuS2", "film": "Al2O3 C2/m", "fit": 1}, "method": "One abrupt interface between two stoichiometric slabs in vacuum, at 0 K, with the film strained to the substrate. Indices are on the axes of each space group's standard setting. Each crystal was relaxed beforehand in r²SCAN+rVV10 in VASP. The learned potential PET-MAD ranked its faces and endings, and with D3 chose the arrangement, and but for magnetic metals and some other magnets set the film's thinning and inner displacements and each slab's far face, which DFT holds as they are. r²SCAN+rVV10 in our DFT code (PAW, 480 eV, dipole correction) relaxed up to 6 Å on each side of the interface, and the same atoms of each slab alone, for up to three pairs of endings. The values are those of the pair with the highest work of separation less the cost of its two cuts, which is the potential's less what the bare slabs gain in DFT. Band edges are those of the unstrained bulk crystals in HSE06, plus any spin–orbit shift from r²SCAN in VASP, lined up by the atoms' potentials in each slab's middle, and followed to the interface along any field there.", "check_against_measurements": {"summary": "The valence offsets were compared with published measurements on 103 pairs, whatever face was measured, and the conduction offsets on 40, many of them derived from measured gaps. They were 0.91 and 0.93 eV off (root mean square). Half of the valence offsets were within 0.38 eV, but 19 missed by over 1 eV, and the worst by 3.9 eV. Sorted afterwards, those with a face that is said to be made neutral by a partly filled plane, or with a warning of a field, did no better than predicting no change, and those with a gap of over 6 eV were about 1.2 eV off. The work and the dipole are unchecked. About a fifth of the library was added after this comparison: most of its magnets, ordered alloys and semimetals, every crystal of over 24 atoms, and those with Pr, Nd or a noble gas.", "properties": {"valence offset": {"bar": "missed, with a mean error in a change of 0.92 eV, against a bar of 0.35 and 1.76 for predicting no change", "least_change_taken_as_resolved": "0.95 eV"}, "conduction offset": {"bar": "missed, with a mean error in a change of 0.70 eV, against a bar of 0.35 and 1.42 for predicting no change", "least_change_taken_as_resolved": "0.95 eV"}}}, "known_limit": "Our DFT code often warns that a k-mesh, which is shifted off Γ, lacks the crystal's symmetry. For 107 bulk crystals with that warning, the HSE06 gaps were within 0.1 eV of VASP's. Its effect on the slabs is untested.", "warnings": ["Nothing tests how far the two crystals would react in time, or whether this interface could be grown. Other faces, endings or oxygen contents can give very different values."], "substrate": {"formula": "RuS2", "space_group": "Pa-3", "lattice_lengths_A": [5.618, 5.618, 5.618], "face": "(100)", "cells_in_the_ending": 1, "outer_planes_before_relaxing": "S₂, Ru₂ at 0.6 Å, S₂ at 1.3 Å, S₂ at 2.8 Å", "on_the_relaxed_bare_face": "each element's outermost atom lies at a depth of 0.0 Å for S and 0.7 Å for Ru", "hse06_gap_eV": 1.75, "r2scan_rvv10_gap_without_spin_orbit_coupling_eV": 0.89, "spin_orbit_coupling_included": true, "bare_ionisation_energy_eV": 6.11, "bare_electron_affinity_eV": 4.36}, "film": {"formula": "Al2O3", "space_group": "C2/m", "lattice_lengths_A": [11.754, 2.903, 5.61], "face": "(100)", "cells_in_the_ending": 1, "outer_planes_before_relaxing": "AlO₂, Al at 0.9 Å, O₂ at 2.0 Å", "on_the_relaxed_bare_face": "each element's outermost atom lies at a depth of 0.0 Å for O and 0.3 Å for Al", "note": "The lattice lengths are the unstrained crystal's, and the bare levels the strained film's.", "hse06_gap_eV": 6.64, "r2scan_rvv10_gap_without_spin_orbit_coupling_eV": 5.57, "spin_orbit_coupling_included": false, "bare_ionisation_energy_eV": 8.0, "bare_electron_affinity_eV": 1.37}, "fit": "2 cells of Al₂O₃(100) on 1 of RuS₂(100), with [001] along [010], in 31.6 Å² and 128 atoms; the film is strained by +0.1% and −3.2% in the plane and +1.6% along its normal", "values": {"valence_offset_eV": -1.58, "conduction_offset_eV": 3.31, "work_of_separation_J_per_m2": 0.46, "shortest_distance_across_A": 2.84, "interface_dipole_eV": 0.32, "alignment": "straddling (type I), with the lower conduction edge in RuS₂ and the higher valence edge in RuS₂"}, "standard_errors": {}, "definitions": {"valence_offset_eV": "The film's valence edge less the substrate's.", "conduction_offset_eV": "The film's conduction edge less the substrate's.", "work_of_separation_J_per_m2": "The energy to part the interface into two relaxed slabs, with the film still strained.", "shortest_distance_across_A": "The shortest distance between an atom of the substrate and one of the film.", "interface_dipole_eV": "How far joining raises the film's levels against the substrate's, from where a common vacuum level puts them."}, "search": ["the learned potential PET-MAD, with D3's dispersion, relaxed 30 placings, and has a work of separation of 0.47 J/m² for this one", "RuS₂ ends, before relaxing and in one cell of its face, in S₂, Ru₂ at 0.6 Å, S₂ at 1.3 Å, S₂ at 2.8 Å", "Al₂O₃ ends, before relaxing and in one cell of its face, in AlO₂, Al at 0.9 Å, O₂ at 2.0 Å"], "other_endings": [], "bonding": "shortest distance across 2.84 Å (Al–S, the film's atom first); contacts within 1.17 times their covalent radii and 0.7 Å of both atoms' shortest: none", "structure": {"cell_A": [[5.618, 0.0, 0.0], [0.0, 5.618, 0.0], [0.0, 0.0, 60.48]], "symbols": "S S Ru Ru S S S S Ru Ru S S S S Ru Ru S S S S Ru Ru S S S S Ru Ru S S S S Ru Ru S S S S Ru Ru S S S S Ru Ru S S O O Al Al O O Al Al O O O O Al Al O O Al Al O O O O Al Al O O Al Al O O O O Al Al O O Al Al O O O O Al Al O O Al Al O O O O Al Al O O Al Al O O O O Al Al O O Al Al O O O O Al Al O O Al Al O O", "substrate_atoms": 48, "positions_from_the_learned_potential_A": [[3.44, 3.38, 7.81], [4.99, 0.56, 7.81], [5.59, 2.7, 8.51], [2.85, 5.5, 8.51], [2.18, 2.1, 9.01], [0.63, 4.91, 9.01], [3.43, 4.97, 10.58], [5.0, 2.16, 10.58], [5.61, 5.61, 11.22], [2.82, 2.8, 11.22], [2.17, 0.63, 11.86], [0.64, 3.44, 11.86], [3.44, 3.44, 13.4], [4.99, 0.63, 13.4], [0.0, 2.81, 14.03], [2.81, 0.0, 14.03], [2.18, 2.18, 14.66], [0.63, 4.99, 14.66], [3.44, 4.99, 16.21], [4.99, 2.18, 16.21], [0.0, 0.0, 16.84], [2.81, 2.81, 16.84], [2.18, 0.63, 17.47], [0.63, 3.44, 17.47], [3.44, 3.44, 19.02], [4.99, 0.63, 19.02], [0.0, 2.81, 19.65], [2.81, 0.0, 19.65], [2.18, 2.18, 20.28], [0.63, 4.99, 20.28], [3.44, 4.99, 21.83], [4.99, 2.18, 21.83], [0.0, 0.0, 22.46], [2.81, 2.81, 22.46], [2.18, 0.63, 23.09], [0.63, 3.44, 23.09], [3.44, 3.45, 24.63], [4.98, 0.64, 24.63], [0.01, 2.81, 25.26], [2.79, 0.0, 25.27], [2.18, 2.17, 25.91], [0.62, 4.98, 25.93], [3.44, 4.91, 27.5], [4.98, 2.11, 27.49], [0.03, 5.51, 28.01], [2.78, 2.71, 27.97], [2.18, 0.59, 28.69], [0.65, 3.39, 28.65], [2.81, 3.21, 52.67], [5.27, 3.21, 52.65], [4.04, 4.61, 52.4], [1.24, 3.21, 51.82], [1.25, 4.61, 50.77], [4.01, 4.61, 50.58], [4.04, 3.21, 49.57], [1.16, 4.61, 48.88], [5.59, 3.21, 48.78], [2.51, 3.2, 48.67], [1.32, 4.61, 46.91], [3.87, 1.8, 46.78], [2.68, 3.21, 46.73], [5.42, 4.61, 45.96], [5.47, 3.21, 44.93], [2.55, 3.21, 44.86], [2.6, 4.61, 43.84], [5.35, 3.21, 43.07], [4.15, 4.61, 43.02], [1.09, 1.8, 42.89], [5.51, 3.21, 41.12], [2.45, 3.21, 40.99], [1.25, 4.61, 40.94], [4.0, 3.21, 40.17], [4.05, 4.61, 39.14], [1.12, 4.61, 39.07], [1.17, 3.21, 38.05], [3.92, 4.61, 37.28], [2.72, 3.21, 37.23], [5.28, 3.21, 37.1], [4.09, 4.61, 35.34], [1.01, 1.8, 35.22], [5.43, 3.21, 35.14], [2.55, 4.62, 34.43], [2.6, 3.21, 33.43], [5.33, 3.21, 33.25], [5.35, 1.8, 32.21], [2.56, 3.21, 31.63], [1.32, 1.81, 31.39], [3.8, 1.82, 31.32], [2.81, 0.4, 52.67], [5.27, 0.4, 52.65], [4.04, 1.8, 52.4], [1.24, 0.4, 51.82], [1.25, 1.8, 50.77], [4.01, 1.8, 50.58], [4.04, 0.4, 49.57], [1.16, 1.8, 48.88], [5.59, 0.4, 48.78], [2.51, 0.4, 48.67], [1.32, 1.8, 46.91], [3.87, 4.61, 46.78], [2.68, 0.4, 46.73], [5.42, 1.8, 45.96], [5.47, 0.4, 44.93], [2.55, 0.4, 44.86], [2.6, 1.8, 43.84], [5.35, 0.4, 43.07], [4.15, 1.8, 43.02], [1.09, 4.61, 42.89], [5.51, 0.4, 41.12], [2.45, 0.4, 40.99], [1.25, 1.8, 40.94], [4.0, 0.4, 40.17], [4.05, 1.8, 39.14], [1.12, 1.8, 39.07], [1.17, 0.4, 38.05], [3.92, 1.8, 37.28], [2.72, 0.4, 37.23], [5.28, 0.4, 37.1], [4.09, 1.8, 35.34], [1.0, 4.61, 35.22], [5.43, 0.4, 35.14], [2.55, 1.79, 34.43], [2.6, 0.4, 33.4], [5.33, 0.4, 33.25], [5.35, 4.61, 32.21], [2.56, 0.4, 31.54], [1.32, 4.6, 31.39], [3.8, 4.6, 31.32]], "relaxed_positions_A": [[3.44, 3.38, 7.81], [4.99, 0.56, 7.81], [5.59, 2.7, 8.51], [2.85, 5.5, 8.51], [2.18, 2.1, 9.01], [0.63, 4.91, 9.01], [3.43, 4.97, 10.58], [5.0, 2.16, 10.58], [5.61, 5.61, 11.22], [2.82, 2.8, 11.22], [2.17, 0.63, 11.86], [0.64, 3.44, 11.86], [3.44, 3.44, 13.4], [4.99, 0.63, 13.4], [0.0, 2.81, 14.03], [2.81, 0.0, 14.03], [2.18, 2.18, 14.66], [0.63, 4.99, 14.66], [3.44, 4.99, 16.21], [4.99, 2.18, 16.21], [0.0, 0.0, 16.84], [2.81, 2.81, 16.84], [2.18, 0.63, 17.47], [0.63, 3.44, 17.47], [3.44, 3.44, 19.02], [4.99, 0.63, 19.02], [0.0, 2.81, 19.65], [2.81, 0.0, 19.65], [2.18, 2.18, 20.28], [0.63, 4.99, 20.28], [3.44, 4.99, 21.83], [4.99, 2.18, 21.83], [0.0, 0.0, 22.46], [2.81, 2.81, 22.46], [2.18, 0.63, 23.09], [0.63, 3.44, 23.09], [3.45, 3.43, 24.63], [4.98, 0.62, 24.63], [0.0, 2.8, 25.26], [2.81, -0.01, 25.27], [2.18, 2.16, 25.91], [0.64, 4.97, 25.91], [3.45, 4.91, 27.47], [5.0, 2.11, 27.46], [0.04, 5.5, 27.98], [2.79, 2.7, 27.98], [2.19, 0.58, 28.67], [0.63, 3.39, 28.66], [2.8, 3.22, 52.64], [5.26, 3.23, 52.61], [4.02, 4.63, 52.37], [1.22, 3.23, 51.79], [1.24, 4.63, 50.73], [3.99, 4.63, 50.55], [4.03, 3.22, 49.54], [1.15, 4.63, 48.85], [5.58, 3.22, 48.75], [2.49, 3.22, 48.64], [1.31, 4.63, 46.88], [3.86, 1.82, 46.74], [2.66, 3.23, 46.7], [5.41, 4.63, 45.93], [5.46, 3.23, 44.9], [2.53, 3.23, 44.83], [2.59, 4.63, 43.81], [5.33, 3.23, 43.04], [4.13, 4.63, 42.99], [1.07, 1.82, 42.85], [5.5, 3.23, 41.09], [2.43, 3.23, 40.95], [1.24, 4.63, 40.91], [3.98, 3.23, 40.14], [4.03, 4.63, 39.11], [1.11, 4.63, 39.04], [1.16, 3.23, 38.02], [3.91, 4.63, 37.25], [2.71, 3.23, 37.2], [5.26, 3.23, 37.06], [4.07, 4.63, 35.29], [0.99, 1.82, 35.17], [5.42, 3.23, 35.1], [2.54, 4.64, 34.38], [2.59, 3.23, 33.39], [5.32, 3.23, 33.21], [5.34, 1.83, 32.16], [2.54, 3.23, 31.59], [1.31, 1.83, 31.36], [3.79, 1.84, 31.27], [2.8, 0.42, 52.64], [5.26, 0.42, 52.61], [4.02, 1.82, 52.37], [1.22, 0.42, 51.79], [1.24, 1.82, 50.73], [3.99, 1.82, 50.55], [4.03, 0.42, 49.54], [1.15, 1.82, 48.85], [5.58, 0.42, 48.75], [2.49, 0.41, 48.64], [1.31, 1.82, 46.88], [3.86, 4.63, 46.74], [2.66, 0.42, 46.7], [5.41, 1.82, 45.93], [5.46, 0.42, 44.9], [2.53, 0.42, 44.83], [2.59, 1.82, 43.81], [5.33, 0.42, 43.04], [4.13, 1.82, 42.99], [1.07, 4.63, 42.85], [5.5, 0.42, 41.09], [2.43, 0.42, 40.95], [1.24, 1.82, 40.91], [3.98, 0.42, 40.14], [4.03, 1.82, 39.11], [1.11, 1.82, 39.04], [1.16, 0.42, 38.02], [3.91, 1.82, 37.25], [2.71, 0.42, 37.2], [5.26, 0.42, 37.06], [4.07, 1.82, 35.29], [0.99, 4.63, 35.17], [5.42, 0.42, 35.09], [2.54, 1.81, 34.38], [2.59, 0.42, 33.35], [5.31, 0.42, 33.21], [5.34, 4.63, 32.17], [2.55, 0.42, 31.48], [1.31, 4.62, 31.36], [3.79, 4.62, 31.27]], "largest_force_eV_per_A": 0.028}, "run_times": ["structure search with the learned potential PET-MAD and D3 (128 atoms): 443 s on 16 vCPUs (AMD EPYC).", "r²SCAN+rVV10 potentials and edges of a bulk crystal in our DFT code, 2 runs (10 to 12 atoms): 5 s each on 16 vCPUs (AMD EPYC, Intel Xeon).", "HSE06 band edges of a bulk crystal in our DFT code, 2 runs (10 to 12 atoms): 9 to 27 s each on 16 vCPUs (AMD EPYC, Intel Xeon).", "r²SCAN+rVV10 relaxation of a slab in our DFT code, 3 runs (48 to 128 atoms): 62 to 1,519 s each on 16 vCPUs (AMD EPYC, Intel Xeon).", "r²SCAN+rVV10 single point of a slab in our DFT code, 3 runs (48 to 128 atoms): 24 to 135 s each on 16 vCPUs (Intel Xeon)."]}